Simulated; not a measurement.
{"subject": "Diffusion of H as an interstitial along the Σ5 (310)[001] symmetric tilt boundary of NiSi2 (fluorite)", "series": ["Interstitials diffusing along the Σ5 (310)[001] symmetric tilt boundary of NiSi2 (fluorite), in which the moving element changes", "Diffusion of H as an interstitial along grain boundaries of NiSi2 (fluorite), in which the boundary changes"], "method": "Plane-wave PAW r²SCAN, at a cutoff of 510 eV, with no spin–orbit coupling, zero-point energy, tunnelling or entropy. The periodic cell has 168 sites and one defect, 10.1 Å from its images. Its size is fixed, as are the atoms at its second boundary, 12.3 Å away. The perfect crystal's cell has 96 sites, and meshes that are about as dense. A learned potential proposed the defect's forms and the hops between them, some of several atoms at once, within about 4.5 Å of the boundary. An optimiser of ours then relaxed on r²SCAN's forces the forms that might be lowest, and the forms and saddles of the lowest routes, aiming at 0.03 eV/Å, on 4 k-points and with a Gaussian smearing of 0.25 eV. Those runs had no spin. Hops in which atoms pass from site to site in a ring round the cell, or that take an antisite about half its width from the rest of the defect, were left out. Each relaxed hop was traced from end to end, in steps that move no atom by more than about 0.7 Å, so a short one may have no points but its ends and its top. No frequencies were calculated. Each energy is a single point on 28 k-points, with a search for lower electronic states, extrapolated from a smearing of 0.15 eV. There the program solves a few k-points and interpolates to the rest, and the search's trials take a coarser mesh. The other methods are such single points on r²SCAN's deciding structures, on 28 k-points, scaled to their own volume of NiSi2: PBEsol (480 eV, lengths × 1.0007) and RPBE (480 eV, lengths × 1.0174). Lengths, charges and moments are r²SCAN's. A route is a chain of hops that carries H on without end, at least partly along the named direction, and its migration barrier is its highest point over that defect's lowest form. Each migration barrier counts from the lowest state in its own cell, so where the boundary binds the mover it can have a higher one than the crystal and still carry more.", "known_errors": "In random cases without a gap, a second search, twice as hard and on another potential, changed the easiest direction's value by 0.03 eV on average (2% of the mean value), and by over 0.1 eV in 4 of 32, and the other direction's by 0.02 eV on average (1% of the mean value), and by over 0.1 eV in 3 of 32. In tests, mostly of metals' grain boundaries, a new search in a cell of about twice the area changed the easiest direction's value by 0.15 eV on average (8% of the mean value), and by over 0.1 eV in 7 of 12, and the other direction's by 0.13 eV on average (6% of the mean value), and by over 0.1 eV in 3 of 11. One ordered boundary or interface at 0 K isn't a real one, which is more disordered and has many routes. ", "lab_check": "Too few measurements could be compared to pass or fail our migration barriers in conducting compounds. The mean error of r²SCAN was 1.56 eV for 3 loosely measured activation energies of guests in films of TiN (205% of their size, with all of ours too high). Such measurements disagree widely, and a film may have open gaps between its grains.", "clean_boundary": {"method": "r²SCAN", "crystal": "fluorite", "sigma": 5, "disorientation_deg": 36.87, "energy_J_m2": 0.841, "excess_volume_A": 0.36, "roomiest_hole_radius_A": 2.58, "roomiest_hole_radius_in_the_bulk_A": 2.33, "repeat_in_coincidence_cells": 1, "found_by": "A search of 4,698 trials on interatomic potentials, ranked by the learned PET-MAD, varied the grains' slide, the boundary's number of atoms and its repeat, at the crystal's composition. r²SCAN relaxed the lowest candidates, and this is the lowest of those that ended soundly, or the simplest that ties with it."}, "in_the_perfect_crystal": [{"defect": "H as an interstitial", "searched": {"PET-MAD": {"starts": 23, "forms": 2, "paths": 21}, "r²SCAN": {"forms": 2, "paths": 2, "further_tops_looked_at": 3}}, "forms": [{"form": "A", "H": {"neighbours_A": {"Si": [1.77]}, "next_atom_beyond_those_A": 2.24, "Voronoi_volume_A3": 9.3, "Bader_charge_e": -0.55}, "over_the_lowest_form_eV": {"r²SCAN": 0.0}}, {"form": "B", "H": {"neighbours_A": {"Ni": [1.57], "Si": [1.64, 1.64]}, "next_atom_beyond_those_A": 2.31, "Voronoi_volume_A3": 9.8, "Bader_charge_e": -0.72}, "over_the_lowest_form_eV": {"r²SCAN": 0.21}}], "main_hops": [{"hop": 1, "between_forms": ["B", "B"], "atoms_that_move_A": [["H", 2.16]], "H_at_the_top": {"neighbours_A": {"Ni": [1.48], "Si": [1.91, 1.96, 2.1, 2.15]}, "next_atom_beyond_those_A": 2.81, "Voronoi_volume_A3": 9.0, "Bader_charge_e": -0.34}, "top_over_its_two_ends_eV": {"r²SCAN": [0.02, 0.02]}, "top_over_the_lowest_form_eV": {"r²SCAN": 0.23}}, {"hop": 2, "between_forms": ["B", "B"], "atoms_that_move_A": [["H", 0.73]], "H_at_the_top": {"neighbours_A": {"Si": [1.62, 1.62], "Ni": [1.86, 1.86]}, "next_atom_beyond_those_A": 3.01, "Voronoi_volume_A3": 9.7, "Bader_charge_e": -0.67}, "top_over_its_two_ends_eV": {"r²SCAN": [0.06, 0.06]}, "top_over_the_lowest_form_eV": {"r²SCAN": 0.28}}], "lowest_route_in_any_direction": {"hops_in_a_repeat": 3, "repeat_A": 3.8, "highest_hop": 2, "migration_barrier_eV": {"r²SCAN": 0.28, "PBEsol": 0.41, "RPBE": 0.18}}}], "at_the_boundary": [{"defect": "H as an interstitial", "searched": {"PET-MAD": {"starts": 158, "forms": 75, "paths": 343}, "r²SCAN": {"forms": 12, "paths": 12, "further_tops_looked_at": 6}}, "forms": [{"form": "A", "H": {"height_A": 0.3, "neighbours_A": {"Ni": [1.57, 1.68], "Si": [1.79]}, "next_atom_beyond_those_A": 2.63, "Voronoi_volume_A3": 11.0, "Bader_charge_e": -0.32}, "over_the_lowest_form_eV": {"r²SCAN": 0.0}}, {"form": "B", "H": {"height_A": 0.37, "neighbours_A": {"Ni": [1.57, 1.66], "Si": [1.96]}, "next_atom_beyond_those_A": 2.61, "Voronoi_volume_A3": 9.8, "Bader_charge_e": -0.26}, "over_the_lowest_form_eV": {"r²SCAN": 0.08}}, {"form": "C", "H": {"height_A": 0.56, "neighbours_A": {"Ni": [1.54], "Si": [1.7]}, "next_atom_beyond_those_A": 2.2, "Voronoi_volume_A3": 13.0, "Bader_charge_e": -0.45}, "over_the_lowest_form_eV": {"r²SCAN": 0.16}}, {"form": "D", "H": {"height_A": 1.22, "neighbours_A": {"Si": [1.52]}, "next_atom_beyond_those_A": 2.49, "Voronoi_volume_A3": 13.2, "Bader_charge_e": -0.67}, "over_the_lowest_form_eV": {"r²SCAN": 0.17}}, {"form": "E", "H": {"height_A": 0.74, "neighbours_A": {"Ni": [1.47]}, "next_atom_beyond_those_A": 2.36, "Voronoi_volume_A3": 13.4, "Bader_charge_e": -0.15}, "over_the_lowest_form_eV": {"r²SCAN": 0.19}}, {"form": "F", "H": {"height_A": 1.16, "neighbours_A": {"Ni": [1.54], "Si": [1.72]}, "next_atom_beyond_those_A": 2.41, "Voronoi_volume_A3": 13.2, "Bader_charge_e": -0.43}, "over_the_lowest_form_eV": {"r²SCAN": 0.2}}, {"form": "G", "H": {"height_A": 0.39, "neighbours_A": {"Ni": [1.54, 1.8], "Si": [1.75]}, "next_atom_beyond_those_A": 2.29, "Voronoi_volume_A3": 9.8, "Bader_charge_e": -0.42}, "over_the_lowest_form_eV": {"r²SCAN": 0.37}}, {"form": "H", "H": {"height_A": 1.47, "neighbours_A": {"Ni": [1.57], "Si": [1.68, 2.1]}, "next_atom_beyond_those_A": 2.67, "Voronoi_volume_A3": 12.9, "Bader_charge_e": -0.45}, "over_the_lowest_form_eV": {"r²SCAN": 0.41}}, {"form": "I", "H": {"height_A": 0.4, "neighbours_A": {"Ni": [1.58], "Si": [1.8, 1.94]}, "next_atom_beyond_those_A": 2.67, "Voronoi_volume_A3": 12.9, "Bader_charge_e": -0.44}, "over_the_lowest_form_eV": {"r²SCAN": 0.42}}, {"form": "J", "H": {"height_A": 0.59, "neighbours_A": {"Ni": [1.57, 1.7], "Si": [1.87, 1.88]}, "next_atom_beyond_those_A": 2.7, "Voronoi_volume_A3": 9.5, "Bader_charge_e": -0.33}, "over_the_lowest_form_eV": {"r²SCAN": 0.42}}, {"form": "K", "H": {"height_A": 1.39, "neighbours_A": {"Ni": [1.55], "Si": [1.72, 2.07]}, "next_atom_beyond_those_A": 2.57, "Voronoi_volume_A3": 12.7, "Bader_charge_e": -0.41}, "over_the_lowest_form_eV": {"r²SCAN": 0.42}}], "main_hops": [{"hop": 1, "between_forms": ["E", "C"], "atoms_that_move_A": [["H", 1.14]], "H_at_the_top": {"height_A": 0.57, "neighbours_A": {"Ni": [1.48]}, "next_atom_beyond_those_A": 2.02, "Voronoi_volume_A3": 13.2, "Bader_charge_e": -0.19}, "top_over_its_two_ends_eV": {"r²SCAN": [0.0, 0.03]}, "top_over_the_lowest_form_eV": {"r²SCAN": 0.19}}, {"hop": 2, "between_forms": ["I", "D"], "atoms_that_move_A": [["H", 1.26], ["Si", 0.8]], "H_at_the_top": {"height_A": 0.71, "neighbours_A": {"Si": [1.7, 1.7], "Ni": [2.07]}, "next_atom_beyond_those_A": 2.9, "Voronoi_volume_A3": 13.2, "Bader_charge_e": -0.71}, "top_over_its_two_ends_eV": {"r²SCAN": [0.1, 0.35]}, "top_over_the_lowest_form_eV": {"r²SCAN": 0.52}}, {"hop": 3, "between_forms": ["H", "E"], "atoms_that_move_A": [["H", 1.61]], "H_at_the_top": {"height_A": 1.35, "neighbours_A": {"Si": [1.59]}, "next_atom_beyond_those_A": 1.99, "Voronoi_volume_A3": 13.3, "Bader_charge_e": -0.51}, "top_over_its_two_ends_eV": {"r²SCAN": [0.17, 0.39]}, "top_over_the_lowest_form_eV": {"r²SCAN": 0.58}}, {"hop": 4, "between_forms": ["K", "C"], "atoms_that_move_A": [["H", 1.35]], "H_at_the_top": {"height_A": 1.3, "neighbours_A": {"Si": [1.62]}, "next_atom_beyond_those_A": 1.96, "Voronoi_volume_A3": 13.1, "Bader_charge_e": -0.46}, "top_over_its_two_ends_eV": {"r²SCAN": [0.17, 0.43]}, "top_over_the_lowest_form_eV": {"r²SCAN": 0.59}}, {"hop": 5, "between_forms": ["J", "F"], "atoms_that_move_A": [["H", 2.14]], "H_at_the_top": {"height_A": 0.67, "neighbours_A": {"Ni": [1.54], "Si": [1.72]}, "next_atom_beyond_those_A": 2.15, "Voronoi_volume_A3": 10.3, "Bader_charge_e": -0.37}, "top_over_its_two_ends_eV": {"r²SCAN": [0.2, 0.42]}, "top_over_the_lowest_form_eV": {"r²SCAN": 0.62}}, {"hop": 6, "between_forms": ["D", "F"], "atoms_that_move_A": [["H", 1.56]], "H_at_the_top": {"height_A": 1.04, "neighbours_A": {"Ni": [1.7], "Si": [1.95]}, "next_atom_beyond_those_A": 2.39, "Voronoi_volume_A3": 12.6, "Bader_charge_e": -0.3}, "top_over_its_two_ends_eV": {"r²SCAN": [0.51, 0.47]}, "top_over_the_lowest_form_eV": {"r²SCAN": 0.67}}, {"hop": 7, "between_forms": ["G", "I"], "atoms_that_move_A": [["H", 2.24]], "H_at_the_top": {"height_A": 0.5, "neighbours_A": {"Ni": [1.56], "Si": [1.78, 1.86]}, "next_atom_beyond_those_A": 2.28, "Voronoi_volume_A3": 10.6, "Bader_charge_e": -0.39}, "top_over_its_two_ends_eV": {"r²SCAN": [0.34, 0.3]}, "top_over_the_lowest_form_eV": {"r²SCAN": 0.71}}, {"hop": 8, "between_forms": ["H", "K"], "atoms_that_move_A": [["H", 2.45]], "H_at_the_top": {"height_A": 1.3, "neighbours_A": {"Ni": [1.51], "Si": [1.71, 2.09, 2.09]}, "next_atom_beyond_those_A": 2.84, "Voronoi_volume_A3": 11.1, "Bader_charge_e": -0.42}, "top_over_its_two_ends_eV": {"r²SCAN": [0.33, 0.32]}, "top_over_the_lowest_form_eV": {"r²SCAN": 0.74}}], "lowest_route_along_[001]": {"hops_in_a_repeat": 4, "repeat_A": {"[001]": 5.39, "[1-30]": 0.0}, "highest_hop": 8, "migration_barrier_eV": {"r²SCAN": 0.74, "PBEsol": 0.7, "RPBE": 0.59}}, "lowest_route_along_[1-30]": {"hops_in_a_repeat": 7, "repeat_A": {"[001]": 0.0, "[1-30]": 8.52}, "highest_hop": 7, "migration_barrier_eV": {"r²SCAN": 0.71, "PBEsol": 0.67, "RPBE": 0.61}}}], "result": {"in the perfect crystal": {"migration_barrier_eV": {"r²SCAN": 0.28, "PBEsol": 0.41, "RPBE": 0.18}}, "along [001]": {"migration_barrier_eV": {"r²SCAN": 0.74, "PBEsol": 0.7, "RPBE": 0.59}}, "along [1-30]": {"migration_barrier_eV": {"r²SCAN": 0.71, "PBEsol": 0.67, "RPBE": 0.61}}, "segregation_energy_eV_negative_if_bound": {"r²SCAN": -1.25, "PBEsol": -1.05, "RPBE": -1.08}, "easiest_top_over_the_lowest_state_in_the_perfect_crystal_eV": {"r²SCAN": -0.54, "PBEsol": -0.38, "RPBE": -0.49}, "easiest_direction_less_the_perfect_crystal_eV": {"r²SCAN": 0.44, "PBEsol": 0.26, "RPBE": 0.41}, "agreement": "The methods agree on the sign. In r²SCAN, PBEsol and RPBE the migration barrier is higher along the boundary. They span 0.18 eV, or 41% of the largest.", "with_the_segregation_energy_counted": {"about": "That difference plus the segregation energy is the change in the activation energy of the flux that this defect carries, while it's dilute and in equilibrium with the perfect crystal. A strongly bound one soon fills its sites, and then gains less. Another defect may carry more.", "easiest_direction_less_the_perfect_crystal_eV": {"r²SCAN": -0.82, "PBEsol": -0.78, "RPBE": -0.67}, "agreement": "The methods agree on the sign. In r²SCAN, PBEsol and RPBE that flux has a lower activation energy along the boundary. They span 0.15 eV, or 18% of the largest."}, "log10_rates": {"about": "The common logarithm of (kT/h) exp(−E/kT), per second, with that migration barrier as E. The prefactor is assumed, and entropies and correlation are left out, so it may be off by a few powers of ten. It's for a defect that is already there.", "at_100_C": {"easiest direction": {"r²SCAN": 3.3, "PBEsol": 3.8, "RPBE": 4.9, "spread": 1.6}, "perfect crystal": {"r²SCAN": 9.1, "PBEsol": 7.4, "RPBE": 10.5, "spread": 3.1}}, "at_400_C": {"easiest direction": {"r²SCAN": 7.8, "PBEsol": 8.1, "RPBE": 8.7, "spread": 0.9}, "perfect crystal": {"r²SCAN": 11.1, "PBEsol": 10.1, "RPBE": 11.8, "spread": 1.7}}}}, "structures": {"of": "H as an interstitial, at the boundary, relaxed in r²SCAN", "cell_A": [[5.3861, 8.5162, 0.0], [-5.3861, 8.5162, 0.0], [0.0, 0.0, 24.5604]], "boundary_at_z_A": 12.28, "symbols": "Ni Si Si Ni Ni Si Si Si Si Ni Si Ni Si Ni Si Si Ni Ni Si Si Si Si Ni Si Ni Si Si Si Si Si Ni Ni Si Si Ni Si Si Si Si Ni Si Si Ni Ni Si Si Si Si Ni Si Si Ni Ni Si Si Ni Si Si Si Si Ni Si Ni Si Ni Si Si Ni Si Si Si Si Ni Ni Si Si Ni Si Si Si Si Ni Si Si Ni Ni Si Si Si Si Ni Si Si Ni Ni Si Si Si Si Si Si Ni Ni Si Si Ni Si Si Si Si Ni Si Si Ni Ni Si Si Si Si Ni Si Si Ni Ni Si Si Ni Si Si Si Si Ni Si Ni Si Ni Si Si Ni Si Si Si Si Ni Ni Si Si Ni Si Si Si Si Ni Si Si Ni Ni Si Si Si Si Ni Si Si Ni Ni Si Si H", "lowest_form_A": [[2.83, 5.17, 0.98], [1.49, 0.48, 1.1], [3.96, 0.62, 1.16], [0.07, 2.16, 1.95], [5.24, 6.17, 22.59], [1.39, 1.93, 22.72], [4.0, 2.03, 22.74], [3.91, 4.52, 23.6], [1.41, 4.79, 23.68], [2.83, 0.36, 23.68], [4.14, 7.03, 24.36], [1.24, 7.05, 24.38], [0.13, 2.95, 24.47], [2.83, 13.69, 0.98], [1.49, 9.0, 1.1], [3.96, 9.14, 1.16], [0.07, 10.68, 1.95], [5.24, 14.68, 22.59], [1.39, 10.44, 22.72], [4.0, 10.54, 22.74], [3.91, 13.04, 23.6], [1.41, 13.3, 23.68], [2.83, 8.87, 23.68], [4.14, 15.54, 24.36], [1.24, 15.56, 24.38], [0.13, 11.46, 24.47], [1.43, 6.64, 2.03], [4.09, 6.66, 2.14], [4.09, 3.99, 2.63], [1.47, 3.99, 2.64], [2.78, 8.31, 3.02], [0.08, 5.71, 3.66], [1.41, 1.49, 3.69], [4.14, 1.5, 3.72], [2.77, 3.2, 4.5], [1.41, 7.41, 4.58], [4.14, 7.42, 4.62], [1.43, 4.86, 5.34], [4.12, 4.87, 5.32], [0.1, 0.61, 5.43], [4.1, 2.31, 6.21], [1.46, 2.3, 6.22], [2.76, 6.55, 6.26], [0.08, 3.99, 7.02], [4.13, 8.25, 7.1], [1.43, 8.26, 7.11], [4.12, 5.67, 7.91], [1.41, 5.67, 7.9], [2.79, 1.42, 7.94], [1.43, 3.12, 8.72], [4.14, 3.14, 8.71], [0.04, 7.37, 8.75], [2.77, 4.79, 9.56], [1.43, 0.52, 9.61], [4.11, 0.59, 9.78], [0.2, 2.29, 10.44], [3.99, 6.57, 10.43], [1.37, 6.47, 10.44], [1.51, 4.04, 11.35], [4.01, 3.76, 11.37], [2.54, 8.1, 11.39], [1.78, 1.6, 12.02], [4.11, 1.5, 12.08], [5.27, 5.6, 12.19], [2.64, 3.4, 13.31], [3.88, 8.06, 13.38], [1.42, 7.91, 13.44], [5.32, 6.4, 14.22], [3.99, 1.86, 14.33], [1.31, 1.84, 14.38], [1.32, 4.54, 14.93], [3.96, 4.55, 14.94], [2.64, 0.21, 15.31], [5.32, 2.82, 15.95], [3.98, 7.04, 15.97], [1.26, 7.02, 16.0], [2.62, 5.32, 16.79], [4.0, 1.12, 16.88], [1.25, 1.1, 16.89], [3.96, 3.65, 17.61], [1.28, 3.64, 17.59], [5.3, 7.91, 17.71], [1.28, 6.21, 18.49], [3.94, 6.21, 18.49], [2.63, 1.97, 18.55], [5.31, 4.51, 19.28], [1.27, 0.26, 19.38], [3.97, 0.26, 19.39], [1.27, 2.84, 20.19], [3.99, 2.83, 20.2], [2.59, 7.09, 20.21], [3.95, 5.37, 20.97], [1.25, 5.36, 20.99], [5.35, 1.13, 21.05], [2.61, 3.7, 21.84], [3.97, 7.95, 21.88], [1.31, 7.91, 22.08], [1.43, 15.16, 2.03], [4.09, 15.17, 2.14], [4.09, 12.5, 2.63], [1.47, 12.51, 2.64], [2.78, 16.82, 3.02], [0.08, 14.23, 3.65], [1.41, 10.01, 3.69], [4.14, 10.02, 3.72], [2.78, 11.72, 4.5], [1.41, 15.92, 4.58], [4.14, 15.94, 4.63], [1.43, 13.38, 5.32], [4.12, 13.38, 5.34], [0.1, 9.13, 5.44], [4.11, 10.82, 6.2], [1.46, 10.83, 6.21], [2.76, 15.06, 6.26], [0.08, 12.52, 6.99], [4.12, 16.77, 7.1], [1.42, 16.77, 7.11], [4.12, 14.18, 7.9], [1.4, 14.19, 7.91], [2.82, 9.94, 7.93], [1.45, 11.66, 8.68], [4.16, 11.64, 8.77], [0.04, 15.89, 8.77], [2.78, 13.32, 9.55], [1.41, 9.07, 9.59], [4.06, 9.11, 9.79], [0.17, 10.85, 10.32], [4.03, 15.07, 10.42], [1.4, 15.0, 10.45], [1.46, 12.52, 11.32], [3.94, 12.3, 11.38], [2.64, 16.62, 11.4], [1.34, 10.03, 12.06], [3.81, 10.07, 12.03], [5.26, 14.07, 12.21], [2.54, 11.91, 13.3], [3.92, 16.56, 13.4], [1.44, 16.47, 13.44], [5.33, 14.87, 14.24], [3.94, 10.39, 14.29], [1.28, 10.38, 14.41], [1.29, 13.07, 14.92], [3.93, 13.05, 14.92], [2.6, 8.73, 15.3], [5.31, 11.32, 15.9], [3.99, 15.54, 15.98], [1.26, 15.55, 15.99], [2.62, 13.84, 16.78], [3.99, 9.63, 16.86], [1.25, 9.61, 16.91], [3.96, 12.16, 17.59], [1.29, 12.16, 17.61], [5.3, 16.42, 17.72], [1.28, 14.73, 18.48], [3.94, 14.72, 18.49], [2.64, 10.48, 18.54], [5.31, 13.02, 19.26], [1.27, 8.77, 19.39], [3.97, 8.77, 19.39], [1.27, 11.36, 20.19], [3.99, 11.35, 20.2], [2.59, 15.6, 20.2], [3.95, 13.88, 20.96], [1.25, 13.88, 21.0], [5.35, 9.65, 21.05], [2.62, 12.22, 21.84], [3.97, 16.46, 21.88], [1.31, 16.42, 22.08], [-0.01, 1.66, 11.98]], "top_of_the_easiest_route_A": [[2.83, 5.17, 0.98], [1.49, 0.48, 1.1], [3.96, 0.62, 1.16], [0.07, 2.16, 1.95], [5.24, 6.17, 22.59], [1.39, 1.93, 22.72], [4.0, 2.03, 22.74], [3.91, 4.52, 23.6], [1.41, 4.79, 23.68], [2.83, 0.36, 23.68], [4.14, 7.03, 24.36], [1.24, 7.05, 24.38], [0.13, 2.95, 24.47], [2.83, 13.69, 0.98], [1.49, 9.0, 1.1], [3.96, 9.14, 1.16], [0.07, 10.68, 1.95], [5.24, 14.68, 22.59], [1.39, 10.44, 22.72], [4.0, 10.54, 22.74], [3.91, 13.04, 23.6], [1.41, 13.3, 23.68], [2.83, 8.87, 23.68], [4.14, 15.54, 24.36], [1.24, 15.56, 24.38], [0.13, 11.46, 24.47], [1.44, 6.65, 2.03], [4.09, 6.66, 2.14], [4.1, 3.99, 2.63], [1.47, 4.0, 2.64], [2.78, 8.31, 3.02], [0.08, 5.72, 3.65], [1.42, 1.5, 3.68], [4.14, 1.5, 3.71], [2.78, 3.2, 4.5], [1.4, 7.41, 4.58], [4.15, 7.43, 4.62], [1.43, 4.87, 5.31], [4.11, 4.87, 5.31], [0.1, 0.62, 5.43], [4.11, 2.31, 6.2], [1.46, 2.31, 6.21], [2.76, 6.56, 6.26], [0.09, 4.01, 6.99], [4.12, 8.26, 7.09], [1.42, 8.26, 7.1], [4.12, 5.66, 7.88], [1.41, 5.68, 7.91], [2.81, 1.42, 7.92], [1.45, 3.14, 8.68], [4.15, 3.14, 8.71], [0.05, 7.38, 8.77], [2.78, 4.79, 9.55], [1.43, 0.56, 9.6], [4.08, 0.6, 9.8], [0.15, 2.34, 10.31], [4.04, 6.51, 10.39], [1.4, 6.48, 10.45], [1.48, 3.98, 11.31], [3.99, 3.71, 11.39], [2.6, 8.16, 11.37], [1.27, 1.49, 12.08], [4.14, 1.46, 12.09], [5.31, 5.52, 12.2], [2.57, 3.33, 13.26], [3.91, 8.05, 13.53], [1.44, 7.9, 13.46], [5.32, 6.35, 14.24], [3.96, 1.86, 14.31], [1.31, 1.85, 14.42], [1.3, 4.52, 14.91], [3.92, 4.51, 14.92], [2.62, 0.2, 15.31], [5.3, 2.79, 15.94], [3.98, 7.01, 16.0], [1.25, 7.01, 16.01], [2.62, 5.3, 16.79], [3.98, 1.1, 16.87], [1.25, 1.08, 16.91], [3.96, 3.64, 17.61], [1.28, 3.64, 17.61], [5.3, 7.89, 17.73], [1.28, 6.2, 18.49], [3.93, 6.2, 18.5], [2.63, 1.96, 18.55], [5.31, 4.5, 19.28], [1.27, 0.25, 19.4], [3.97, 0.25, 19.4], [1.27, 2.83, 20.2], [3.99, 2.82, 20.2], [2.58, 7.08, 20.21], [3.95, 5.36, 20.97], [1.25, 5.35, 21.0], [5.35, 1.13, 21.06], [2.61, 3.7, 21.84], [3.97, 7.94, 21.88], [1.31, 7.91, 22.09], [1.44, 15.16, 2.03], [4.09, 15.18, 2.14], [4.1, 12.51, 2.62], [1.47, 12.51, 2.63], [2.78, 16.83, 3.02], [0.09, 14.23, 3.65], [1.41, 10.01, 3.68], [4.14, 10.02, 3.71], [2.78, 11.72, 4.49], [1.41, 15.93, 4.58], [4.14, 15.94, 4.62], [1.44, 13.39, 5.31], [4.12, 13.39, 5.32], [0.1, 9.13, 5.42], [4.12, 10.84, 6.19], [1.46, 10.83, 6.19], [2.76, 15.07, 6.26], [0.08, 12.53, 6.98], [4.13, 16.77, 7.1], [1.43, 16.77, 7.11], [4.13, 14.2, 7.91], [1.4, 14.2, 7.91], [2.8, 9.96, 7.89], [1.45, 11.67, 8.68], [4.14, 11.67, 8.71], [0.04, 15.9, 8.76], [2.78, 13.32, 9.55], [1.43, 9.09, 9.58], [4.09, 9.15, 9.72], [0.17, 10.85, 10.31], [4.0, 15.1, 10.44], [1.39, 15.0, 10.45], [1.5, 12.48, 11.31], [3.99, 12.24, 11.4], [2.56, 16.66, 11.4], [1.26, 10.0, 12.08], [4.15, 10.0, 12.12], [5.27, 14.08, 12.18], [2.56, 11.85, 13.27], [3.9, 16.54, 13.38], [1.44, 16.41, 13.45], [5.33, 14.87, 14.23], [3.96, 10.4, 14.32], [1.3, 10.37, 14.43], [1.3, 13.04, 14.92], [3.93, 13.04, 14.92], [2.61, 8.73, 15.34], [5.32, 11.31, 15.94], [3.98, 15.53, 15.97], [1.26, 15.53, 16.0], [2.62, 13.82, 16.79], [4.0, 9.62, 16.88], [1.24, 9.61, 16.92], [3.96, 12.16, 17.6], [1.28, 12.15, 17.61], [5.29, 16.41, 17.72], [1.29, 14.71, 18.49], [3.93, 14.71, 18.5], [2.63, 10.48, 18.55], [5.31, 13.01, 19.28], [1.27, 8.76, 19.39], [3.97, 8.77, 19.4], [1.27, 11.35, 20.2], [3.99, 11.34, 20.2], [2.59, 15.6, 20.21], [3.95, 13.88, 20.97], [1.25, 13.87, 21.0], [5.35, 9.64, 21.06], [2.61, 12.22, 21.84], [3.97, 16.46, 21.88], [1.31, 16.42, 22.09], [4.05, 7.75, 11.78]]}, "run_times": ["search for forms and paths on the learned potential PET-MAD (169 atoms): 6,295 s on 16 vCPUs (AMD EPYC).", "r²SCAN relaxations of forms, paths and saddles in the DFT code, 33 runs (97 to 169 atoms): 124 to 3,793 s each on 8 vCPUs (AMD EPYC, Intel Xeon).", "search for forms and paths on the learned potential PET-MAD, 9 runs (97 to 169 atoms): 3 to 753 s each on 8 vCPUs (AMD EPYC, Intel Xeon).", "r²SCAN single point, with a search for lower electronic states, in the DFT code, 20 runs (168 to 169 atoms): 536 to 2,201 s each on 16 vCPUs (AMD EPYC, AMD EPYC 9755, Intel Xeon, Intel Xeon 6975P-C).", "PBEsol stresses of the perfect crystal, for its lattice, in the DFT code (3 atoms): 6 s on 16 vCPUs (AMD EPYC).", "PBEsol single point, with a search for lower electronic states, in the DFT code, 5 runs (168 to 169 atoms): 409 to 800 s each on 16 vCPUs (AMD EPYC, AMD EPYC 9755, Intel Xeon).", "RPBE stresses of the perfect crystal, for its lattice, in the DFT code (3 atoms): 6 s on 16 vCPUs (AMD EPYC).", "RPBE single point, with a search for lower electronic states, in the DFT code, 5 runs (168 to 169 atoms): 350 to 982 s each on 16 vCPUs (AMD EPYC, AMD EPYC 9755, Intel Xeon, Intel Xeon 6975P-C).", "r²SCAN single point, with a search for lower electronic states, in the DFT code, 5 runs (96 to 97 atoms): 412 to 1,308 s each on 8 vCPUs (AMD EPYC, AMD EPYC 9755, Intel Xeon).", "PBEsol single point, with a search for lower electronic states, in the DFT code, 4 runs (96 to 97 atoms): 225 to 415 s each on 8 vCPUs (AMD EPYC, Intel Xeon).", "RPBE single point, with a search for lower electronic states, in the DFT code, 4 runs (96 to 97 atoms): 290 to 588 s each on 8 vCPUs (AMD EPYC, Intel Xeon)."]}